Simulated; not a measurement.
{"formula": "HfV(PO4)3", "space_group": "R3c", "property": "band gap", "method": {"name": "HSE06, without phonons or spin–orbit coupling, but for the values that name the coupling", "program": "dft", "known_error": "In our tests on 25 oxides of early transition metals to which it gave 2 to 4 eV, HSE06 missed the measured gap, mostly an edge of absorption, by 0.4 eV on average, and was usually too wide."}, "notes": ["The change that spin–orbit coupling makes to the gap is from HSE06 made self-consistent with it.", "Coordinates of k are in the reciprocal axes of the conventional cell."], "structure": {"cell": {"a": 8.623, "c": 21.953}, "sites": [["Hf", "6a", 0, 0, -0.0052], ["V", "6a", 0, 0, 0.2172], ["P", "18b", 0.0673, 0.3771, 0.2754], ["O", "18b", 0.0125, 0.1917, 0.5521], ["O", "18b", 0.0599, 0.1943, 0.2644], ["O", "18b", 0.1279, 0.4564, 0.6178], ["O", "18b", 0.1873, 0.4643, 0.3313]], "relaxed_in": "r²SCAN", "starting_structure": "a guess, made by putting other elements into a known structure and scaling its cell"}, "values": {"band_gap_eV": 2.63, "gap_type": "direct", "valence_top_at": "zone-boundary point k = (0, 0.5, 1)", "conduction_bottom_at": "zone-boundary point k = (0, 0.5, 1)", "least_direct_gap_eV": 2.63, "band_gap_with_spin_orbit_eV": 2.62, "gap_type_with_spin_orbit": "indirect, but nearly direct", "least_direct_gap_with_spin_orbit_eV": 2.63}, "ground_state": {"method": "r²SCAN", "program": "dft", "energy_above_hull_meV_per_atom": 51, "band_gap_eV": 1.65, "band_gap_with_spin_orbit_eV": 1.64, "magnetic_order": "none"}, "notes_on_the_results": {"notes": ["The valence bands are as high at Γ, to within 0.01 eV."]}, "run_times": {"this_property": ["HSE06 single point with band energies (34 atoms, 3×3×3 k-mesh, bands at 3 k-points): 69 s on 16 vCPUs (AMD EPYC).", "HSE06 single point (34 atoms, 2×2×2 k-mesh): 18 s on 16 vCPUs (AMD EPYC).", "HSE06+SOC single point (34 atoms, 2×2×2 k-mesh): 1.8 min on 16 vCPUs (AMD EPYC).", "Together these used 51 vCPU-minutes."]}}